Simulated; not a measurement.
{"material": "Pbcn W₂C(101) on Fm-3m K₂SnCl₆(111)", "family": "metals on semiconductors and insulators", "design": {"substrate": "K2SnCl6", "film": "W2C", "fit": 1}, "method": "One abrupt interface between two stoichiometric slabs in vacuum, at 0 K, with the film strained to the substrate. Indices are on the axes of each space group's standard setting. Each crystal was relaxed beforehand in r²SCAN+rVV10 in VASP. The learned potential PET-MAD ranked its faces and endings, and with D3 chose the arrangement, and but for magnetic metals and some other magnets set the film's thinning and inner displacements and each slab's far face, which DFT holds as they are. r²SCAN+rVV10 in our DFT code (PAW, 480 eV, dipole correction) relaxed up to 6 Å on each side of the interface, and the same atoms of each slab alone, for up to three pairs of endings. The values are those of the pair with the highest work of separation less the cost of its two cuts, which is the potential's less what the bare slabs gain in DFT. Band edges are those of the unstrained bulk crystals in HSE06, plus any spin–orbit shift from r²SCAN in VASP, lined up by the atoms' potentials in each slab's middle, and followed to the interface along any field there.", "check_against_measurements": {"summary": "The barriers were compared with published measurements on 249 pairs, whatever face was measured and with a pair's two barriers related by its measured gap, and were 0.45 eV off for electrons and 0.53 for holes (root mean square), with the largest misses on wide gaps. Their differences between two substrates under one metal beat predicting none, though for electrons only narrowly without the gaps of over 5 eV, but those between two metals on one substrate didn't: they were 0.44 eV off against 0.38, though 70% of those measured at 0.2 eV or more had the right sign. The works were compared with those of 62 pairs, mostly from liquid drops on ceramics or glass and then raised by 28% (the median by which the solid metals' calculated surface energies exceed their liquids' measured surface tensions), and were 0.76 J/m² too high on average, most of all on nitrides, SiC and diamond, and their differences were worse than predicting none (1.04 against 0.54 J/m²). The dipole is unchecked. Where two metals' barriers were calculated to differ by 0.65 eV or more, the measured difference was typically a third of that, so a ranking of metals is the calculation's, and may not hold in real contacts. The 25 electron barriers that were calculated at 0.6 eV or less, with 1.5 eV or more for holes, were 0.5 eV too low on average. About a fifth of the library was added after this comparison: most of its magnets, ordered alloys and semimetals, every crystal of over 24 atoms, and those with Pr, Nd or a noble gas. Eleven electron barriers with those metals, seven of them Cr's, were then 0.77 eV off, or 0.43 without Cr on BN, which was 2.2 eV too low. Three more were stopped unfinished.", "properties": {"electron barrier": {"bar": "missed, with an error in a change of substrate of 0.63 eV, against a bar of 0.40 and 1.31 for predicting no change", "least_change_taken_as_resolved": "0.65 eV"}, "hole barrier": {"bar": "missed, with an error in a change of substrate of 0.80 eV, against a bar of 0.40 and 1.71 for predicting no change", "least_change_taken_as_resolved": "0.8 eV"}}, "failed": {"a barrier's change between two metals on one substrate": "an error of 0.44 eV, against a bar of 0.40 and 0.38 for predicting no change", "work of separation": "an error in a change of 1.04 J/m², against a bar of 0.45 and 0.54 for predicting no change"}}, "known_limit": "Against measurements of liquid metals on crystals with a gap, this method's works of separation did worse than predicting no change. They are those of ideal, clean faces, and can be many times the measured ones, above all on diamond, SiC and nitrides. Our DFT code often warns that a k-mesh, which is shifted off Γ, lacks the crystal's symmetry. For 107 bulk crystals with that warning, the HSE06 gaps were within 0.1 eV of VASP's. Its effect on the slabs is untested.", "warnings": ["Nothing tests how far the two crystals would react in time, or whether this interface could be grown. Other faces, endings or oxygen contents can give very different values."], "caution": "Some of these results are doubtful; see the notes after them.", "substrate": {"formula": "K2SnCl6", "space_group": "Fm-3m", "lattice_lengths_A": [9.881, 9.881, 9.881], "face": "(111)", "cells_in_the_ending": 1, "outer_planes_before_relaxing": "KCl₃, Sn at 1.4 Å, KCl₃ at 2.8 Å", "on_the_relaxed_bare_face": "each element's outermost atom lies at a depth of 0.0 Å for Cl, 0.3 Å for K and 1.4 Å for Sn", "hse06_gap_eV": 3.7, "r2scan_rvv10_gap_without_spin_orbit_coupling_eV": 2.86, "spin_orbit_coupling_included": true, "bare_ionisation_energy_eV": 7.9, "bare_electron_affinity_eV": 4.21}, "film": {"formula": "W2C", "space_group": "Pbcn", "lattice_lengths_A": [4.705, 6.063, 5.194], "face": "(101)", "cells_in_the_ending": 1, "outer_planes_before_relaxing": "W, W₂ at 1.2 Å, WC₂ at 1.5 Å, W at 1.7 Å (the cut goes through a plane of W₂, and leaves it partly filled, with W)", "on_the_relaxed_bare_face": "each element's outermost atom lies at a depth of 0.0 Å for W and 0.7 Å for C", "note": "The lattice lengths are the unstrained crystal's, and the bare levels the strained film's.", "bare_work_function_eV": 4.28}, "fit": "2 cells of W₂C(101) on 2 of K₂SnCl₆(111), with [10-1] along [10-1], in 84.5 Å² and 156 atoms; the film is strained by −0.2% and −0.3% in the plane and +0.4% along its normal", "values": {"electron_barrier_eV": -0.14, "hole_barrier_eV": 3.84, "work_of_separation_J_per_m2": 1.78, "shortest_distance_across_A": 2.45, "interface_dipole_eV": 0.21}, "standard_errors": {"electron_barrier_eV": 0.2, "hole_barrier_eV": 0.2, "interface_dipole_eV": 0.2}, "definitions": {"electron_barrier_eV": "The substrate's conduction edge less the Fermi level.", "hole_barrier_eV": "The Fermi level less the substrate's valence edge.", "work_of_separation_J_per_m2": "The energy to part the interface into two relaxed slabs, with the film still strained.", "shortest_distance_across_A": "The shortest distance between an atom of the substrate and one of the film.", "interface_dipole_eV": "How far joining raises the film's levels against the substrate's, from where a common vacuum level puts them.", "standard_errors": "Rough allowances for tied endings, a field in a slab, charge in r²SCAN's bands or a semimetal's gap on the k-mesh. They aren't statistical, and leave out the method's own error."}, "search": ["the learned potential PET-MAD, with D3's dispersion, relaxed 48 placings of 3 pairs of endings, and has a work of separation of 1.94 J/m² for this one", "K₂SnCl₆ ends, before relaxing and in one cell of its face, in KCl₃, Sn at 1.4 Å, KCl₃ at 2.8 Å", "W₂C ends, before relaxing and in one cell of its face, in W, W₂ at 1.2 Å, WC₂ at 1.5 Å, W at 1.7 Å (the cut goes through a plane of W₂, and leaves it partly filled, with W)"], "other_endings": ["in the same DFT with W₂C ending in W₂, WC₂ at 0.4 Å, W at 0.6 Å, W₂ at 1.8 Å, which ranks 0.20 J/m² behind: electron barrier −0.08 eV, hole barrier 3.78 eV, dipole +0.42 eV and work of separation 1.49 J/m², with a bare work function of 4.54 eV for W₂C and W–Cl nearest across (its joined cell's furthest atom, of Cl, moved 2.83 Å; less sure, for charge in r²SCAN's own bands, a negative barrier, a rearranged joined cell and the start of a reaction or of mixing)"], "bonding": "shortest distance across 2.45 Å (W–Cl, the film's atom first); contacts within 1.17 times their covalent radii and 0.7 Å of both atoms' shortest: W–Cl 13.0 per nm² at 2.45–2.72 Å, W–K 1.2 per nm² at 3.66 Å", "structure": {"cell_A": [[6.987, 0.0, 0.0], [0.0, 12.101, 0.0], [0.0, 0.0, 48.0]], "symbols": "K Cl Cl Cl Sn Cl Cl Cl K K Cl Cl Cl Sn Cl Cl Cl K K Cl Cl Cl Sn Cl Cl Cl K K Cl Cl Cl Sn Cl Cl Cl K K Cl Cl Cl Sn Cl Cl Cl K K Cl Cl Cl Sn Cl Cl Cl K K Cl Cl Cl Sn Cl Cl Cl K K Cl Cl Cl Sn Cl Cl Cl K W C C W W W W C C W W W W C C W W W W C C W W W W C C W W W W C C W W W W C C W W W W C C W W W W C C W W W W C C W W W W C C W W W W C C W W W W C C W W W W C C W W W", "substrate_atoms": 72, "positions_from_the_learned_potential_A": [[6.99, 4.03, 6.91], [5.24, 1.0, 6.6], [3.5, 4.04, 6.58], [1.74, 1.01, 6.59], [0.0, 12.1, 7.95], [5.21, 5.07, 9.41], [6.98, 1.97, 9.41], [1.79, 5.06, 9.41], [3.49, 2.02, 9.46], [0.0, 0.0, 12.28], [1.77, 3.01, 12.3], [3.49, 0.03, 12.3], [5.22, 3.01, 12.3], [3.49, 2.02, 13.71], [5.22, 1.02, 15.11], [3.49, 4.01, 15.11], [1.77, 1.02, 15.11], [0.0, 4.03, 15.13], [3.49, 2.02, 17.98], [5.26, 5.03, 18.0], [0.0, 2.04, 18.0], [1.72, 5.03, 18.0], [0.0, 4.03, 19.41], [1.72, 3.04, 20.82], [0.0, 6.02, 20.82], [5.26, 3.04, 20.82], [0.0, 0.0, 20.84], [6.94, 4.2, 23.3], [4.54, 11.99, 24.87], [3.91, 3.59, 23.86], [0.81, 1.24, 23.84], [6.84, 12.08, 25.88], [5.36, 5.21, 28.1], [5.22, 1.97, 28.13], [2.02, 4.75, 28.58], [2.82, 1.99, 26.2], [3.49, 10.08, 6.91], [1.75, 7.05, 6.6], [0.0, 10.09, 6.58], [5.23, 7.06, 6.59], [3.49, 6.05, 7.95], [1.71, 11.12, 9.41], [3.49, 8.02, 9.41], [5.28, 11.11, 9.41], [6.99, 8.07, 9.46], [3.49, 6.05, 12.28], [5.26, 9.06, 12.3], [0.0, 6.08, 12.3], [1.72, 9.06, 12.3], [0.0, 8.07, 13.71], [1.72, 7.07, 15.11], [0.0, 10.06, 15.11], [5.26, 7.07, 15.11], [3.49, 10.08, 15.13], [0.0, 8.07, 17.98], [1.77, 11.08, 18.0], [3.49, 8.1, 18.0], [5.22, 11.08, 18.0], [3.49, 10.08, 19.41], [5.22, 9.09, 20.82], [3.49, 12.07, 20.82], [1.77, 9.09, 20.82], [3.49, 6.05, 20.84], [3.47, 9.47, 23.54], [2.02, 6.7, 23.69], [0.5, 9.86, 24.89], [5.45, 6.77, 24.64], [3.42, 5.55, 25.46], [1.92, 10.95, 28.52], [3.28, 7.81, 27.48], [5.17, 10.75, 28.25], [0.14, 7.79, 27.21], [4.04, 8.01, 41.2], [2.55, 6.66, 41.42], [6.08, 8.13, 41.26], [1.07, 8.05, 40.86], [1.33, 5.21, 40.7], [6.06, 6.48, 39.8], [5.97, 3.5, 39.67], [4.59, 5.02, 39.6], [1.09, 3.5, 39.47], [3.21, 3.5, 39.28], [3.19, 6.51, 39.26], [0.93, 5.01, 38.04], [0.93, 8.03, 37.99], [6.47, 6.52, 37.75], [3.0, 8.06, 37.75], [5.07, 8.07, 37.48], [5.02, 5.04, 37.41], [2.88, 6.52, 36.29], [2.83, 3.49, 36.25], [1.41, 5.04, 35.99], [4.92, 3.48, 35.99], [0.02, 3.5, 35.71], [6.95, 6.53, 35.68], [4.8, 5.02, 34.55], [4.74, 8.06, 34.5], [3.34, 6.51, 34.26], [6.83, 8.05, 34.24], [1.93, 8.06, 33.97], [1.89, 5.01, 33.9], [6.76, 6.5, 32.77], [6.69, 3.46, 32.67], [5.29, 5.0, 32.52], [1.79, 3.53, 32.39], [3.88, 3.42, 32.19], [3.83, 6.5, 32.21], [1.68, 5.2, 31.02], [1.66, 7.93, 31.15], [0.18, 6.58, 30.49], [3.66, 8.12, 30.63], [5.75, 8.09, 30.71], [5.71, 5.16, 30.5], [3.6, 6.41, 29.53], [4.04, 1.96, 41.2], [2.55, 0.61, 41.42], [6.08, 2.08, 41.26], [1.07, 2.0, 40.86], [1.33, 11.26, 40.7], [6.06, 0.43, 39.8], [5.97, 9.55, 39.67], [4.59, 11.07, 39.6], [1.09, 9.55, 39.47], [3.21, 9.55, 39.28], [3.19, 0.45, 39.26], [0.93, 11.06, 38.04], [0.93, 1.98, 37.99], [6.47, 0.47, 37.75], [3.0, 2.01, 37.75], [5.07, 2.02, 37.48], [5.02, 11.09, 37.41], [2.88, 0.47, 36.29], [2.83, 9.55, 36.25], [1.41, 11.09, 35.99], [4.92, 9.53, 35.99], [0.02, 9.56, 35.71], [6.95, 0.48, 35.68], [4.8, 11.08, 34.57], [4.75, 2.02, 34.49], [3.33, 0.47, 34.26], [6.84, 2.02, 34.23], [1.93, 2.03, 33.96], [1.89, 11.08, 33.91], [6.75, 0.47, 32.79], [6.7, 9.52, 32.74], [5.29, 11.06, 32.55], [1.79, 9.59, 32.43], [3.86, 9.48, 32.22], [3.84, 0.45, 32.21], [1.64, 11.2, 30.99], [1.64, 1.84, 31.14], [0.15, 0.49, 30.52], [3.61, 2.04, 30.63], [5.7, 1.99, 30.58], [5.71, 11.13, 30.55], [3.62, 0.27, 29.6]], "relaxed_positions_A": [[6.99, 4.03, 6.91], [5.24, 1.0, 6.6], [3.5, 4.04, 6.58], [1.74, 1.01, 6.59], [0.0, 12.1, 7.95], [5.21, 5.07, 9.41], [6.98, 1.97, 9.41], [1.79, 5.06, 9.41], [3.49, 2.02, 9.46], [0.0, 0.0, 12.28], [1.77, 3.01, 12.3], [3.49, 0.03, 12.3], [5.22, 3.01, 12.3], [3.49, 2.02, 13.71], [5.22, 1.02, 15.11], [3.49, 4.01, 15.11], [1.77, 1.02, 15.11], [0.0, 4.03, 15.13], [3.49, 2.02, 17.98], [5.26, 5.03, 18.0], [0.0, 2.04, 18.0], [1.72, 5.03, 18.0], [0.0, 4.03, 19.41], [1.72, 3.04, 20.82], [0.0, 6.02, 20.82], [5.26, 3.04, 20.82], [0.0, 0.0, 20.84], [6.93, 4.19, 23.35], [4.49, 12.03, 24.87], [3.9, 3.61, 23.83], [0.76, 1.23, 23.81], [6.78, 12.1, 25.9], [5.37, 5.2, 28.01], [5.11, 1.93, 28.07], [2.05, 4.67, 28.6], [2.73, 2.05, 26.22], [3.49, 10.08, 6.91], [1.75, 7.05, 6.6], [0.0, 10.09, 6.58], [5.23, 7.06, 6.59], [3.49, 6.05, 7.95], [1.71, 11.12, 9.41], [3.49, 8.02, 9.41], [5.28, 11.11, 9.41], [6.99, 8.07, 9.46], [3.49, 6.05, 12.28], [5.26, 9.06, 12.3], [0.0, 6.08, 12.3], [1.72, 9.06, 12.3], [0.0, 8.07, 13.71], [1.72, 7.07, 15.11], [0.0, 10.06, 15.11], [5.26, 7.07, 15.11], [3.49, 10.08, 15.13], [0.0, 8.07, 17.98], [1.77, 11.08, 18.0], [3.49, 8.1, 18.0], [5.22, 11.08, 18.0], [3.49, 10.08, 19.41], [5.22, 9.09, 20.82], [3.49, 12.07, 20.82], [1.77, 9.09, 20.82], [3.49, 6.05, 20.84], [3.45, 9.45, 23.66], [1.98, 6.71, 23.67], [0.4, 9.88, 24.88], [5.4, 6.79, 24.62], [3.38, 5.57, 25.48], [1.91, 10.96, 28.49], [3.17, 7.77, 27.38], [5.15, 10.72, 28.17], [0.02, 7.87, 27.27], [4.09, 8.01, 41.18], [2.6, 6.66, 41.4], [6.13, 8.13, 41.24], [1.13, 8.05, 40.84], [1.38, 5.21, 40.68], [6.12, 6.48, 39.78], [6.02, 3.51, 39.65], [4.64, 5.02, 39.58], [1.14, 3.5, 39.45], [3.26, 3.5, 39.26], [3.24, 6.51, 39.24], [0.99, 5.01, 38.02], [0.98, 8.04, 37.97], [6.52, 6.52, 37.73], [3.05, 8.06, 37.73], [5.13, 8.07, 37.46], [5.08, 5.04, 37.39], [2.93, 6.53, 36.27], [2.89, 3.5, 36.23], [1.47, 5.04, 35.97], [4.98, 3.48, 35.97], [0.07, 3.51, 35.69], [7.0, 6.53, 35.66], [4.84, 5.03, 34.51], [4.77, 8.06, 34.49], [3.36, 6.51, 34.23], [6.87, 8.04, 34.2], [1.96, 8.06, 33.91], [1.93, 5.0, 33.89], [6.79, 6.49, 32.73], [6.71, 3.47, 32.69], [5.3, 5.01, 32.48], [1.82, 3.54, 32.38], [3.92, 3.38, 32.14], [3.85, 6.51, 32.18], [1.69, 5.21, 31.03], [1.64, 7.94, 31.13], [0.19, 6.58, 30.44], [3.66, 8.11, 30.57], [5.77, 8.08, 30.7], [5.7, 5.15, 30.47], [3.64, 6.41, 29.49], [4.09, 1.96, 41.18], [2.6, 0.61, 41.4], [6.13, 2.08, 41.24], [1.13, 2.0, 40.84], [1.38, 11.26, 40.68], [6.12, 0.43, 39.78], [6.02, 9.56, 39.65], [4.64, 11.07, 39.58], [1.14, 9.55, 39.45], [3.26, 9.55, 39.26], [3.24, 0.46, 39.24], [0.99, 11.06, 38.02], [0.98, 1.99, 37.97], [6.52, 0.47, 37.73], [3.05, 2.01, 37.73], [5.13, 2.02, 37.46], [5.08, 11.09, 37.39], [2.93, 0.48, 36.27], [2.89, 9.55, 36.23], [1.47, 11.1, 35.97], [4.98, 9.54, 35.97], [0.07, 9.56, 35.69], [7.0, 0.48, 35.66], [4.83, 11.08, 34.53], [4.77, 2.02, 34.48], [3.36, 0.47, 34.24], [6.87, 2.02, 34.2], [1.97, 2.02, 33.91], [1.93, 11.06, 33.9], [6.78, 0.47, 32.73], [6.72, 9.51, 32.73], [5.32, 11.06, 32.52], [1.8, 9.6, 32.4], [3.89, 9.47, 32.17], [3.87, 0.46, 32.19], [1.64, 11.23, 31.0], [1.62, 1.86, 31.13], [0.14, 0.51, 30.48], [3.61, 1.98, 30.6], [5.71, 2.03, 30.55], [5.72, 11.1, 30.53], [3.65, 0.2, 29.58]], "largest_force_eV_per_A": 0.079}, "notes_on_the_results": {"warnings": ["The Fermi level has reached r²SCAN's own conduction band, whose carriers hold it back, so the barriers are less sure. The edges are read just behind the relaxed atoms.", "A negative barrier's size isn't reliable, since the edges were corrected after the charge had settled, and the k-mesh misses the band's extremum. It means that there is little or no barrier, and that the other is about the gap.", "The joined cell has rearranged, moving an atom of Cl in K₂SnCl₆ by 2.4 Å, and another search could end elsewhere.", "The crystals have begun to react or mix, and the values include that. These atoms have lost at least half of their shortest bonds to their own crystal, and are bonded to the other: 4 Cl of K₂SnCl₆ (from Sn to W)."]}, "run_times": ["structure search with the learned potential PET-MAD and D3 (156 atoms): 416 s on 16 vCPUs (AMD EPYC).", "r²SCAN+rVV10 potentials and edges of a bulk crystal in our DFT code (9 atoms): 5 s on 16 vCPUs (AMD EPYC).", "HSE06 band edges of a bulk crystal in our DFT code (9 atoms): 8 s on 16 vCPUs (AMD EPYC).", "r²SCAN+rVV10 relaxation of a slab in our DFT code, 5 runs (72 to 156 atoms): 53 to 734 s each on 16 vCPUs (Intel Xeon).", "r²SCAN+rVV10 single point of a slab in our DFT code, 2 runs (156 atoms): 297 to 317 s each on 60 vCPUs (AMD EPYC).", "r²SCAN+rVV10 single point of a slab in our DFT code, 3 runs (72 to 84 atoms): 107 to 271 s each on 16 vCPUs (Intel Xeon)."]}